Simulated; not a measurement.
{"series": "Adsorption of AsH3 on rutile SnO₂(110)", "what_changes": "how the surface is ended", "about": "These values are gathered from the members' own records, and the series may have further members that aren't given here. A pair of members is compared in the methods that have both. The methods disagree on it if two put it in opposite orders, each by more than any stated margin, and it's otherwise too close to tell if one is within that margin. Signs are counted likewise. A percentage is null where the mean size is within the margin. Agreement between methods doesn't show that they're right.", "quantities": [{"quantity": "adsorption energy, in eV", "methods_and_checks": ["Plane-wave PAW DFT, with one adsorbate in a periodic slab's cell. A learned potential proposed the poses, r²SCAN+rVV10 relaxed the best, and the other functionals took its lowest structure, which they relaxed again on metals and left as it was elsewhere, so another form may be lower in them. Each value is for the lowest structure found in which the adsorbate stays whole, counted from the clean slab and the free adsorbate, and is negative for binding. A member that reacted in every start, or in effect in its lowest structure, is missing. Reactions weren't searched for and no barrier was calculated, so a member with no remark on a lower product may be only metastable too. Members can also differ in their cell, as each one's coverage shows, and unlike surfaces in their slab's thickness and in how fully they're ended."], "members": [{"member": "bare rutile SnO₂(110)", "note": "0.8 per nm²; As bonded to the surface's Sn at 2.76 Å; the search also met a lower product of a reaction, at -1.82 eV in r²SCAN+rVV10; that product may have a partly filled band, so its energy may depend more than usual on the coverage; its class is unchecked against measurements; its own record has a doubt", "r²SCAN+rVV10": -1.13, "rev-vdW-DF2": -0.92, "RPBE-D3": -0.88, "HSE06-D3": -1.26, "ωB97M-V": -1.17}, {"member": "fluorinated rutile SnO₂(110), with 4.7 terminal F and 4.7 bridging F per nm²", "note": "0.8 per nm²; no bond to the surface; on a denser k-mesh than usual; its class is unchecked against measurements", "r²SCAN+rVV10": -0.33, "rev-vdW-DF2": -0.36, "RPBE-D3": -0.33}, {"member": "hydroxylated rutile SnO₂(110), with 4.7 terminal OH and 4.7 bridging OH per nm²", "note": "0.8 per nm²; no bond to the surface; its class is unchecked against measurements; its own record has a doubt", "r²SCAN+rVV10": -0.26, "rev-vdW-DF2": -0.23, "RPBE-D3": -0.25, "HSE06-D3": -0.35, "ωB97M-V": -0.28}], "agreement": {"margin": 0.05, "all methods": {"on_each_member's_sign": {"agree": 3, "disagree": 0}, "on_each_pair's_order": {"agree": 3, "disagree": 0}}, "rev-vdW-DF2 against r²SCAN+rVV10": {"on_each_member's_sign": {"agree": 3, "disagree": 0}, "on_each_pair's_order": {"agree": 3, "disagree": 0}, "mean_difference": 0.07, "mean_absolute_difference_as_percent_of_the_mean_size": 15.7, "mean_absolute_difference_in_changes_between_members_as_percent_of_their_mean_size": 27.6}, "RPBE-D3 against r²SCAN+rVV10": {"on_each_member's_sign": {"agree": 3, "disagree": 0}, "on_each_pair's_order": {"agree": 3, "disagree": 0}, "mean_difference": 0.0867, "mean_absolute_difference_as_percent_of_the_mean_size": 15.1, "mean_absolute_difference_in_changes_between_members_as_percent_of_their_mean_size": 28.7}, "HSE06-D3 against r²SCAN+rVV10": {"on_each_member's_sign": {"agree": 2, "disagree": 0}, "on_each_pair's_order": {"agree": 1, "disagree": 0}, "mean_difference": -0.11, "mean_absolute_difference_as_percent_of_the_mean_size": 15.8, "mean_absolute_difference_in_changes_between_members_as_percent_of_their_mean_size": 4.6}, "ωB97M-V against r²SCAN+rVV10": {"on_each_member's_sign": {"agree": 2, "disagree": 0}, "on_each_pair's_order": {"agree": 1, "disagree": 0}, "mean_difference": -0.03, "mean_absolute_difference_as_percent_of_the_mean_size": 4.3, "mean_absolute_difference_in_changes_between_members_as_percent_of_their_mean_size": 2.3}}}]}